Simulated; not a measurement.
{"material": "Fm-3m Al(111) on Fm-3m CdO(100)", "family": "metals on semiconductors and insulators", "design": {"substrate": "CdO", "film": "Al", "fit": 1}, "method": "One abrupt interface between two stoichiometric slabs in vacuum, at 0 K, with the film strained to the substrate. Indices are on the axes of each space group's standard setting. Each crystal was relaxed beforehand in r²SCAN+rVV10 in VASP. The learned potential PET-MAD ranked its faces and endings, and with D3 chose the arrangement, and but for magnetic metals and some other magnets set the film's thinning and inner displacements and each slab's far face, which DFT holds as they are. r²SCAN+rVV10 in our DFT code (PAW, 480 eV, dipole correction) relaxed up to 6 Å on each side of the interface, and the same atoms of each slab alone, for up to three pairs of endings. The values are those of the pair with the highest work of separation less the cost of its two cuts, which is the potential's less what the bare slabs gain in DFT. Band edges are those of the unstrained bulk crystals in HSE06, plus any spin–orbit shift from r²SCAN in VASP, lined up by the atoms' potentials in each slab's middle, and followed to the interface along any field there.", "check_against_measurements": {"summary": "The barriers were compared with published measurements on 249 pairs, whatever face was measured and with a pair's two barriers related by its measured gap, and were 0.45 eV off for electrons and 0.53 for holes (root mean square), with the largest misses on wide gaps. Their differences between two substrates under one metal beat predicting none, though for electrons only narrowly without the gaps of over 5 eV, but those between two metals on one substrate didn't: they were 0.44 eV off against 0.38, though 70% of those measured at 0.2 eV or more had the right sign. The works were compared with those of 62 pairs, mostly from liquid drops on ceramics or glass and then raised by 28% (the median by which the solid metals' calculated surface energies exceed their liquids' measured surface tensions), and were 0.76 J/m² too high on average, most of all on nitrides, SiC and diamond, and their differences were worse than predicting none (1.04 against 0.54 J/m²). The dipole is unchecked. Where two metals' barriers were calculated to differ by 0.65 eV or more, the measured difference was typically a third of that, so a ranking of metals is the calculation's, and may not hold in real contacts. The 25 electron barriers that were calculated at 0.6 eV or less, with 1.5 eV or more for holes, were 0.5 eV too low on average. About a fifth of the library was added after this comparison: most of its magnets, ordered alloys and semimetals, every crystal of over 24 atoms, and those with Pr, Nd or a noble gas. Eleven electron barriers with those metals, seven of them Cr's, were then 0.77 eV off, or 0.43 without Cr on BN, which was 2.2 eV too low. Three more were stopped unfinished.", "properties": {"electron barrier": {"bar": "missed, with an error in a change of substrate of 0.63 eV, against a bar of 0.40 and 1.31 for predicting no change", "least_change_taken_as_resolved": "0.65 eV"}, "hole barrier": {"bar": "missed, with an error in a change of substrate of 0.80 eV, against a bar of 0.40 and 1.71 for predicting no change", "least_change_taken_as_resolved": "0.8 eV"}}, "failed": {"a barrier's change between two metals on one substrate": "an error of 0.44 eV, against a bar of 0.40 and 0.38 for predicting no change", "work of separation": "an error in a change of 1.04 J/m², against a bar of 0.45 and 0.54 for predicting no change"}}, "known_limit": "Against measurements of liquid metals on crystals with a gap, this method's works of separation did worse than predicting no change. They are those of ideal, clean faces, and can be many times the measured ones, above all on diamond, SiC and nitrides. Our DFT code often warns that a k-mesh, which is shifted off Γ, lacks the crystal's symmetry. For 107 bulk crystals with that warning, the HSE06 gaps were within 0.1 eV of VASP's. Its effect on the slabs is untested.", "warnings": ["Nothing tests how far the two crystals would react in time, or whether this interface could be grown. Other faces, endings or oxygen contents can give very different values."], "caution": "Some of these results are doubtful; see the notes after them.", "substrate": {"formula": "CdO", "space_group": "Fm-3m", "lattice_lengths_A": [4.706, 4.706, 4.706], "face": "(100)", "cells_in_the_ending": 1, "outer_planes_before_relaxing": "CdO, CdO at 2.4 Å", "on_the_relaxed_bare_face": "each element's outermost atom lies at a depth of 0.0 Å for O and 0.0 Å for Cd", "hse06_gap_eV": 0.88, "r2scan_rvv10_gap_without_spin_orbit_coupling_eV": 0.06, "spin_orbit_coupling_included": true, "bare_ionisation_energy_eV": 5.72, "bare_electron_affinity_eV": 4.84}, "film": {"formula": "Al", "space_group": "Fm-3m", "lattice_lengths_A": [3.978, 3.978, 3.978], "face": "(111)", "cells_in_the_ending": 1, "outer_planes_before_relaxing": "Al, Al at 2.3 Å", "note": "The lattice lengths are the unstrained crystal's, and the bare levels the strained film's.", "bare_work_function_eV": 4.05}, "fit": "5 cells of Al(111) on 3 of CdO(100), with [1-21] along [001], in 33.2 Å² and 90 atoms; the film is strained by +0.4% and −3.4% in the plane and +1.5% along its normal", "values": {"electron_barrier_eV": -1.53, "hole_barrier_eV": 2.41, "work_of_separation_J_per_m2": 1.63, "shortest_distance_across_A": 1.85, "interface_dipole_eV": 0.74}, "standard_errors": {"electron_barrier_eV": 1.53, "hole_barrier_eV": 1.53, "interface_dipole_eV": 1.53}, "definitions": {"electron_barrier_eV": "The substrate's conduction edge less the Fermi level.", "hole_barrier_eV": "The Fermi level less the substrate's valence edge.", "work_of_separation_J_per_m2": "The energy to part the interface into two relaxed slabs, with the film still strained.", "shortest_distance_across_A": "The shortest distance between an atom of the substrate and one of the film.", "interface_dipole_eV": "How far joining raises the film's levels against the substrate's, from where a common vacuum level puts them.", "standard_errors": "Rough allowances for tied endings, a field in a slab, charge in r²SCAN's bands or a semimetal's gap on the k-mesh. They aren't statistical, and leave out the method's own error."}, "search": ["the learned potential PET-MAD, with D3's dispersion, relaxed 32 placings, and has a work of separation of 1.97 J/m² for this one", "CdO ends, before relaxing and in one cell of its face, in CdO, CdO at 2.4 Å"], "other_endings": [], "bonding": "shortest distance across 1.85 Å (Al–O, the film's atom first); contacts within 1.17 times their covalent radii and 0.7 Å of both atoms' shortest: Al–O 9.0 per nm² at 1.85–1.88 Å, Al–Cd 6.0 per nm² at 2.89–2.90 Å", "structure": {"cell_A": [[3.327, 3.327, 0.0], [-6.655, 3.327, 0.0], [0.0, 0.0, 50.4]], "symbols": "Cd O Cd O Cd O Cd O Cd O Cd O Cd O Cd O Cd O Cd O Cd O Cd O Cd O Cd O Cd O Cd O Cd O Cd O Cd O Cd O Cd O Cd O Cd O Cd O Cd O Cd O Cd O Cd O Cd O Cd O Al Al Al Al Al Al Al Al Al Al Al Al Al Al Al Al Al Al Al Al Al Al Al Al Al Al Al Al Al Al", "substrate_atoms": 60, "positions_from_the_learned_potential_A": [[-1.66, 4.99, 7.49], [-3.33, 3.33, 7.48], [-3.33, 3.33, 9.82], [-1.67, 4.99, 9.83], [-1.66, 4.99, 12.16], [-3.33, 3.33, 12.16], [-3.33, 3.33, 14.51], [-1.66, 4.99, 14.51], [-1.66, 4.99, 16.86], [-3.33, 3.33, 16.86], [-3.33, 3.33, 19.21], [-1.66, 4.99, 19.21], [-1.66, 4.99, 21.57], [-3.33, 3.33, 21.57], [-3.33, 3.33, 23.92], [-1.66, 4.99, 23.92], [-1.67, 5.0, 26.21], [-3.33, 3.33, 26.45], [-3.37, 3.37, 28.69], [-1.59, 4.91, 28.89], [-4.99, 4.99, 7.49], [-3.33, 6.65, 7.48], [3.32, 3.33, 9.82], [1.66, 1.66, 9.83], [1.66, 1.66, 12.16], [0.0, 0.0, 12.16], [0.0, 0.0, 14.51], [1.66, 1.66, 14.51], [1.66, 1.66, 16.86], [0.0, 0.0, 16.86], [0.0, 0.0, 19.21], [1.66, 1.66, 19.21], [1.66, 1.66, 21.57], [0.0, 0.0, 21.57], [0.0, 0.0, 23.92], [1.66, 1.66, 23.92], [-4.98, 4.98, 26.21], [-3.33, 6.65, 26.44], [-3.29, 6.61, 28.69], [1.58, 1.74, 28.89], [-1.66, 1.66, 7.49], [-0.0, 3.33, 7.48], [-0.0, 3.33, 9.82], [-1.67, 1.66, 9.83], [-1.66, 1.66, 12.16], [-0.0, 3.33, 12.16], [-0.0, 3.33, 14.51], [-1.66, 1.66, 14.51], [-1.66, 1.66, 16.86], [-0.0, 3.33, 16.86], [-0.0, 3.33, 19.21], [-1.66, 1.66, 19.21], [-1.66, 1.66, 21.57], [-0.0, 3.33, 21.57], [-0.0, 3.33, 23.92], [-1.66, 1.66, 23.92], [-1.66, 1.67, 26.21], [0.0, 3.33, 26.27], [0.01, 3.34, 28.47], [-1.65, 1.68, 28.8], [-4.78, 2.55, 42.92], [-3.23, 2.09, 40.57], [-1.04, 4.29, 38.25], [-4.81, 2.52, 35.92], [-3.25, 1.98, 33.61], [-1.22, 4.53, 30.72], [-0.12, 1.22, 42.92], [-5.23, 4.09, 40.57], [-3.03, 6.29, 38.25], [-0.15, 1.19, 35.92], [-5.28, 4.1, 33.67], [-3.1, 6.38, 31.52], [-4.11, 5.21, 42.92], [-2.57, 4.75, 40.57], [-3.7, 3.63, 38.25], [-4.14, 5.18, 35.92], [-2.55, 4.7, 33.67], [-3.6, 3.56, 31.52], [-2.12, 3.22, 42.92], [-0.57, 2.76, 40.57], [-1.7, 1.63, 38.25], [-2.14, 3.19, 35.92], [-0.63, 2.69, 33.17], [-1.7, 1.63, 30.67], [0.54, 3.88, 42.92], [2.09, 3.42, 40.57], [0.96, 2.3, 38.25], [0.52, 3.85, 35.92], [1.98, 3.4, 33.61], [1.2, 2.11, 30.71]], "relaxed_positions_A": [[-1.66, 4.99, 7.49], [-3.33, 3.33, 7.48], [-3.33, 3.33, 9.82], [-1.67, 4.99, 9.83], [-1.66, 4.99, 12.16], [-3.33, 3.33, 12.16], [-3.33, 3.33, 14.51], [-1.66, 4.99, 14.51], [-1.66, 4.99, 16.86], [-3.33, 3.33, 16.86], [-3.33, 3.33, 19.21], [-1.66, 4.99, 19.21], [-1.66, 4.99, 21.57], [-3.33, 3.33, 21.57], [-3.33, 3.33, 23.92], [-1.66, 4.99, 23.92], [-1.68, 5.0, 26.23], [-3.33, 3.32, 26.43], [-3.38, 3.35, 28.71], [-1.61, 4.88, 28.88], [-4.99, 4.99, 7.49], [-3.33, 6.65, 7.48], [3.32, 3.33, 9.82], [1.66, 1.66, 9.83], [1.66, 1.66, 12.16], [0.0, 0.0, 12.16], [0.0, 0.0, 14.51], [1.66, 1.66, 14.51], [1.66, 1.66, 16.86], [0.0, 0.0, 16.86], [0.0, 0.0, 19.21], [1.66, 1.66, 19.21], [1.66, 1.66, 21.57], [0.0, 0.0, 21.57], [0.0, 0.0, 23.92], [1.66, 1.66, 23.92], [-4.98, 4.97, 26.23], [-3.33, 6.65, 26.43], [-3.29, 6.6, 28.71], [1.58, 1.72, 28.92], [-1.66, 1.66, 7.49], [-0.0, 3.33, 7.48], [-0.0, 3.33, 9.82], [-1.67, 1.66, 9.83], [-1.66, 1.66, 12.16], [0.0, 3.33, 12.16], [0.0, 3.33, 14.51], [-1.66, 1.66, 14.51], [-1.66, 1.66, 16.86], [0.0, 3.33, 16.86], [0.0, 3.33, 19.21], [-1.66, 1.66, 19.21], [-1.66, 1.66, 21.57], [0.0, 3.33, 21.57], [0.0, 3.33, 23.92], [-1.66, 1.66, 23.92], [-1.66, 1.66, 26.23], [0.0, 3.32, 26.27], [0.02, 3.33, 28.47], [-1.62, 1.68, 28.84], [-4.78, 2.61, 43.0], [-3.23, 2.15, 40.66], [-1.03, 4.35, 38.33], [-4.8, 2.58, 36.0], [-3.25, 2.02, 33.68], [-1.26, 4.59, 30.71], [-0.12, 1.28, 43.0], [-5.23, 4.15, 40.66], [-3.03, 6.35, 38.33], [-0.14, 1.25, 36.0], [-5.3, 4.2, 33.68], [-3.1, 6.39, 31.59], [-4.11, 5.27, 43.0], [-2.56, 4.81, 40.66], [-3.69, 3.69, 38.33], [-4.14, 5.24, 36.0], [-2.54, 4.72, 33.71], [-3.57, 3.54, 31.59], [-2.11, 3.28, 43.0], [-0.57, 2.82, 40.66], [-1.7, 1.69, 38.33], [-2.14, 3.25, 36.0], [-0.66, 2.73, 32.88], [-1.77, 1.55, 30.68], [0.55, 3.94, 43.0], [2.1, 3.48, 40.66], [0.96, 2.36, 38.33], [0.52, 3.91, 36.0], [1.97, 3.48, 33.65], [1.25, 2.06, 30.74]], "largest_force_eV_per_A": 0.031}, "notes_on_the_results": {"warnings": ["r²SCAN all but closes CdO's gap, so its edges are less sure.", "The Fermi level has reached r²SCAN's own conduction band, whose carriers hold it back, so the barriers are less sure. The edges are read just behind the relaxed atoms.", "A negative barrier's size isn't reliable, since the edges were corrected after the charge had settled, and the k-mesh misses the band's extremum. It means that there is little or no barrier, and that the other is about the gap."]}, "run_times": ["structure search with the learned potential PET-MAD and D3 (90 atoms): 94 s on 16 vCPUs (Intel Xeon).", "r²SCAN+rVV10 potentials and edges of a bulk crystal in our DFT code (2 atoms): 6 s on 16 vCPUs (AMD EPYC).", "HSE06 band edges of a bulk crystal in our DFT code (2 atoms): 5 s on 16 vCPUs (AMD EPYC).", "r²SCAN+rVV10 relaxation of a slab in our DFT code, 3 runs (30 to 90 atoms): 21 to 105 s each on 16 vCPUs (AMD EPYC).", "r²SCAN+rVV10 single point of a slab in our DFT code, 3 runs (30 to 90 atoms): 16 to 224 s each on 16 vCPUs (AMD EPYC)."]}